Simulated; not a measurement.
{"material": "Fm-3m ZrN(100) on I-42m Cu₂HgGeS₄(110)", "family": "metals on semiconductors and insulators", "design": {"substrate": "Cu2HgGeS4", "film": "ZrN", "fit": 1}, "method": "One abrupt interface between two stoichiometric slabs in vacuum, at 0 K, with the film strained to the substrate. Indices are on the axes of each space group's standard setting. Each crystal was relaxed beforehand in r²SCAN+rVV10 in VASP. The learned potential PET-MAD ranked its faces and endings, and with D3 chose the arrangement, and but for magnetic metals and some other magnets set the film's thinning and inner displacements and each slab's far face, which DFT holds as they are. r²SCAN+rVV10 in our DFT code (PAW, 480 eV, dipole correction) relaxed up to 6 Å on each side of the interface, and the same atoms of each slab alone, for up to three pairs of endings. The values are those of the pair with the highest work of separation less the cost of its two cuts, which is the potential's less what the bare slabs gain in DFT. Band edges are those of the unstrained bulk crystals in HSE06, plus any spin–orbit shift from r²SCAN in VASP, lined up by the atoms' potentials in each slab's middle, and followed to the interface along any field there.", "check_against_measurements": {"summary": "The barriers were compared with published measurements on 249 pairs, whatever face was measured and with a pair's two barriers related by its measured gap, and were 0.45 eV off for electrons and 0.53 for holes (root mean square), with the largest misses on wide gaps. Their differences between two substrates under one metal beat predicting none, though for electrons only narrowly without the gaps of over 5 eV, but those between two metals on one substrate didn't: they were 0.44 eV off against 0.38, though 70% of those measured at 0.2 eV or more had the right sign. The works were compared with those of 62 pairs, mostly from liquid drops on ceramics or glass and then raised by 28% (the median by which the solid metals' calculated surface energies exceed their liquids' measured surface tensions), and were 0.76 J/m² too high on average, most of all on nitrides, SiC and diamond, and their differences were worse than predicting none (1.04 against 0.54 J/m²). The dipole is unchecked. Where two metals' barriers were calculated to differ by 0.65 eV or more, the measured difference was typically a third of that, so a ranking of metals is the calculation's, and may not hold in real contacts. The 25 electron barriers that were calculated at 0.6 eV or less, with 1.5 eV or more for holes, were 0.5 eV too low on average. About a fifth of the library was added after this comparison: most of its magnets, ordered alloys and semimetals, every crystal of over 24 atoms, and those with Pr, Nd or a noble gas. Eleven electron barriers with those metals, seven of them Cr's, were then 0.77 eV off, or 0.43 without Cr on BN, which was 2.2 eV too low. Three more were stopped unfinished.", "properties": {"electron barrier": {"bar": "missed, with an error in a change of substrate of 0.63 eV, against a bar of 0.40 and 1.31 for predicting no change", "least_change_taken_as_resolved": "0.65 eV"}, "hole barrier": {"bar": "missed, with an error in a change of substrate of 0.80 eV, against a bar of 0.40 and 1.71 for predicting no change", "least_change_taken_as_resolved": "0.8 eV"}}, "failed": {"a barrier's change between two metals on one substrate": "an error of 0.44 eV, against a bar of 0.40 and 0.38 for predicting no change", "work of separation": "an error in a change of 1.04 J/m², against a bar of 0.45 and 0.54 for predicting no change"}}, "known_limit": "Against measurements of liquid metals on crystals with a gap, this method's works of separation did worse than predicting no change. They are those of ideal, clean faces, and can be many times the measured ones, above all on diamond, SiC and nitrides. Our DFT code often warns that a k-mesh, which is shifted off Γ, lacks the crystal's symmetry. For 107 bulk crystals with that warning, the HSE06 gaps were within 0.1 eV of VASP's. Its effect on the slabs is untested.", "warnings": ["Spin–orbit coupling may close or invert Cu₂HgGeS₄'s gap, which these edges don't allow for, so they may be out by a few tenths of an eV.", "Nothing tests how far the two crystals would react in time, or whether this interface could be grown. Other faces, endings or oxygen contents can give very different values."], "caution": "Some of these results are doubtful; see the notes after them.", "substrate": {"formula": "Cu2HgGeS4", "space_group": "I-42m", "lattice_lengths_A": [5.491, 5.491, 10.44], "face": "(110)", "cells_in_the_ending": 1, "outer_planes_before_relaxing": "CuS, HgGeS₂ at 1.9 Å (the cut goes through a plane of Cu₂S₂, and leaves it partly filled, with CuS)", "on_the_relaxed_bare_face": "each element's outermost atom lies at a depth of 0.0 Å for S, 0.8 Å for Cu, 1.9 Å for Ge and 2.4 Å for Hg", "hse06_gap_eV": 1.08, "r2scan_rvv10_gap_without_spin_orbit_coupling_eV": 0.31, "spin_orbit_coupling_included": true, "bare_ionisation_energy_eV": 6.09, "bare_electron_affinity_eV": 5.01}, "film": {"formula": "ZrN", "space_group": "Fm-3m", "lattice_lengths_A": [4.58, 4.58, 4.58], "face": "(100)", "cells_in_the_ending": 1, "outer_planes_before_relaxing": "ZrN, ZrN at 2.3 Å", "on_the_relaxed_bare_face": "each element's outermost atom lies at a depth of 0.0 Å for N and 0.2 Å for Zr", "note": "The lattice lengths are the unstrained crystal's, and the bare levels the strained film's.", "bare_work_function_eV": 2.16}, "fit": "8 cells of ZrN(100) on 2 of Cu₂HgGeS₄(110), with [01-1] along [1-11], in 81.1 Å² and 192 atoms; the film is strained by +1.2% and −4.5% in the plane and +0.7% along its normal", "values": {"electron_barrier_eV": 0.51, "hole_barrier_eV": 0.58, "work_of_separation_J_per_m2": 1.78, "shortest_distance_across_A": 2.0, "interface_dipole_eV": -3.36}, "standard_errors": {"electron_barrier_eV": 0.2, "hole_barrier_eV": 0.2, "interface_dipole_eV": 0.2}, "definitions": {"electron_barrier_eV": "The substrate's conduction edge less the Fermi level.", "hole_barrier_eV": "The Fermi level less the substrate's valence edge.", "work_of_separation_J_per_m2": "The energy to part the interface into two relaxed slabs, with the film still strained.", "shortest_distance_across_A": "The shortest distance between an atom of the substrate and one of the film.", "interface_dipole_eV": "How far joining raises the film's levels against the substrate's, from where a common vacuum level puts them.", "standard_errors": "Rough allowances for tied endings, a field in a slab, charge in r²SCAN's bands or a semimetal's gap on the k-mesh. They aren't statistical, and leave out the method's own error."}, "search": ["the learned potential PET-MAD, with D3's dispersion, relaxed 32 placings, and has a work of separation of 1.60 J/m² for this one", "Cu₂HgGeS₄ ends, before relaxing and in one cell of its face, in CuS, HgGeS₂ at 1.9 Å (the cut goes through a plane of Cu₂S₂, and leaves it partly filled, with CuS)", "ZrN ends, before relaxing and in one cell of its face, in ZrN, ZrN at 2.3 Å"], "other_endings": [], "bonding": "shortest distance across 2.00 Å (N–Cu, the film's atom first); contacts within 1.17 times their covalent radii and 0.7 Å of both atoms' shortest: N–Cu 2.5 per nm² at 2.00–2.04 Å, Zr–S 4.9 per nm² at 2.45–3.13 Å, Zr–Hg 3.7 per nm² at 2.94–3.35 Å", "structure": {"cell_A": [[6.506, 0.0, 0.0], [2.764, 12.462, 0.0], [0.0, 0.0, 50.4]], "symbols": "Cu S Hg Ge S S S Cu Cu S Hg Ge S S S Cu Cu S Hg Ge S S S Cu Cu S Hg Ge S S S Cu Cu S Hg Ge S S S Cu Cu S Hg Ge S S S Cu Cu S Hg Ge S S S Cu Cu S Hg Ge S S S Cu Cu S Hg Ge S S S Cu Cu S Hg Ge S S S Cu Cu S Hg Ge S S S Cu Cu S Hg Ge S S S Cu Zr N Zr N Zr N Zr N Zr N Zr N Zr N Zr N Zr N Zr N Zr N Zr N Zr N Zr N Zr N Zr N Zr N Zr N Zr N Zr N Zr N Zr N Zr N Zr N Zr N Zr N Zr N Zr N Zr N Zr N Zr N Zr N Zr N Zr N Zr N Zr N Zr N Zr N Zr N Zr N Zr N Zr N Zr N Zr N Zr N Zr N Zr N Zr N", "substrate_atoms": 96, "positions_from_the_learned_potential_A": [[3.71, 0.48, 7.73], [5.65, 0.71, 6.95], [2.74, 3.1, 9.35], [6.45, 0.01, 8.83], [2.13, 0.64, 9.12], [4.92, 4.01, 8.83], [5.41, 0.83, 10.69], [5.5, 3.14, 10.86], [1.45, 6.19, 10.98], [1.16, 3.95, 11.12], [0.0, 0.0, 12.86], [2.32, 3.12, 12.86], [4.5, 3.67, 12.86], [2.41, 0.87, 12.86], [1.18, 3.96, 14.61], [3.25, 0.0, 14.8], [5.57, 3.12, 14.8], [5.37, 0.84, 15.0], [2.32, 3.12, 16.74], [0.0, 0.0, 16.74], [2.18, 0.56, 16.74], [4.73, 3.98, 16.74], [5.37, 0.84, 18.49], [5.57, 3.12, 18.68], [3.25, 0.0, 18.68], [1.18, 3.96, 18.88], [0.0, 0.0, 20.63], [2.32, 3.12, 20.63], [4.5, 3.67, 20.63], [2.41, 0.87, 20.63], [1.18, 3.96, 22.37], [3.25, 0.0, 22.57], [5.57, 3.12, 22.57], [5.37, 0.84, 22.76], [2.32, 3.12, 24.51], [0.0, 0.0, 24.51], [2.18, 0.56, 24.51], [4.73, 3.98, 24.51], [5.39, 0.81, 26.31], [5.5, 3.1, 26.51], [1.39, 6.28, 26.52], [1.13, 3.99, 26.46], [6.06, 0.29, 28.89], [2.26, 3.05, 28.17], [4.34, 3.81, 28.51], [2.39, 0.9, 28.52], [7.33, 4.16, 29.43], [5.71, 2.59, 29.89], [1.84, 6.71, 7.73], [3.78, 6.94, 6.95], [7.37, 9.33, 9.35], [4.58, 6.24, 8.83], [6.76, 6.87, 9.12], [3.04, 10.24, 8.83], [3.54, 7.06, 10.69], [3.63, 9.37, 10.86], [6.09, 12.43, 10.98], [5.79, 10.18, 11.12], [4.63, 6.23, 12.86], [6.95, 9.35, 12.86], [2.62, 9.9, 12.86], [7.04, 7.1, 12.86], [5.82, 10.19, 14.61], [1.38, 6.23, 14.8], [3.7, 9.35, 14.8], [3.5, 7.08, 15.0], [6.95, 9.35, 16.74], [4.63, 6.23, 16.74], [6.81, 6.79, 16.74], [2.86, 10.22, 16.74], [3.5, 7.08, 18.49], [3.7, 9.35, 18.68], [7.89, 6.23, 18.68], [5.82, 10.19, 18.88], [4.63, 6.23, 20.63], [6.95, 9.35, 20.63], [2.62, 9.9, 20.63], [7.04, 7.1, 20.63], [5.82, 10.19, 22.37], [7.89, 6.23, 22.57], [3.7, 9.35, 22.57], [3.5, 7.08, 22.76], [6.95, 9.35, 24.51], [4.63, 6.23, 24.51], [6.81, 6.79, 24.51], [2.86, 10.22, 24.51], [3.55, 7.04, 26.3], [3.64, 9.32, 26.47], [3.22, 0.07, 26.52], [5.74, 10.23, 26.46], [4.2, 6.62, 28.89], [6.9, 9.41, 28.16], [2.54, 10.09, 28.34], [7.13, 7.23, 28.65], [5.81, 10.56, 29.66], [2.49, 8.3, 29.79], [5.66, 5.46, 43.24], [7.35, 3.9, 43.45], [4.09, 3.9, 41.04], [5.66, 5.46, 41.07], [5.66, 5.46, 38.75], [3.97, 7.02, 38.75], [4.1, 3.9, 36.44], [5.66, 5.46, 36.44], [5.66, 5.46, 34.17], [4.1, 3.89, 34.08], [4.07, 3.92, 31.86], [5.66, 5.46, 31.88], [2.41, 5.46, 43.24], [4.1, 3.9, 43.45], [7.35, 3.9, 41.04], [2.41, 5.46, 41.07], [2.41, 5.46, 38.75], [7.23, 7.02, 38.75], [7.35, 3.9, 36.44], [2.41, 5.46, 36.44], [2.41, 5.46, 34.17], [7.35, 3.89, 34.14], [0.87, 3.9, 31.87], [2.42, 5.46, 31.92], [2.29, 8.57, 43.24], [3.98, 7.02, 43.45], [7.22, 7.01, 41.04], [2.29, 8.57, 41.07], [2.29, 8.57, 38.75], [7.1, 10.13, 38.75], [7.23, 7.02, 36.44], [2.29, 8.57, 36.44], [2.29, 8.58, 34.15], [7.24, 7.02, 34.05], [7.21, 6.99, 31.8], [2.28, 8.59, 31.82], [5.54, 8.57, 43.24], [7.23, 7.02, 43.45], [3.97, 7.01, 41.04], [5.54, 8.57, 41.07], [5.54, 8.57, 38.75], [3.85, 10.13, 38.75], [3.97, 7.02, 36.44], [5.54, 8.57, 36.44], [5.54, 8.57, 34.16], [3.97, 7.02, 34.09], [4.0, 6.99, 31.84], [5.56, 8.52, 31.94], [8.67, 11.69, 43.24], [3.85, 10.13, 43.45], [7.1, 10.13, 41.04], [8.67, 11.69, 41.07], [8.67, 11.69, 38.75], [4.22, 0.78, 38.75], [7.1, 10.13, 36.44], [8.67, 11.69, 36.44], [8.67, 11.69, 34.13], [7.1, 10.13, 34.08], [7.11, 10.13, 31.82], [8.68, 11.65, 31.87], [5.42, 11.69, 43.24], [7.11, 10.13, 43.45], [3.85, 10.13, 41.04], [5.42, 11.69, 41.07], [5.42, 11.69, 38.75], [0.96, 0.78, 38.75], [3.85, 10.13, 36.44], [5.42, 11.69, 36.44], [5.41, 11.7, 34.16], [3.86, 10.13, 34.02], [3.92, 10.13, 31.71], [5.37, 11.77, 31.99], [5.78, 2.34, 43.24], [0.97, 0.79, 43.45], [4.22, 0.78, 41.04], [5.78, 2.34, 41.07], [5.78, 2.34, 38.75], [4.1, 3.9, 38.75], [4.22, 0.78, 36.44], [5.78, 2.34, 36.44], [5.77, 2.34, 34.16], [4.22, 0.78, 34.01], [4.19, 0.78, 31.69], [5.76, 2.36, 31.91], [2.53, 2.34, 43.24], [4.22, 0.79, 43.45], [0.96, 0.78, 41.04], [2.53, 2.34, 41.07], [2.53, 2.34, 38.75], [7.35, 3.9, 38.75], [0.96, 0.78, 36.44], [2.53, 2.34, 36.44], [2.53, 2.33, 34.15], [0.95, 0.79, 34.03], [0.94, 0.78, 31.73], [2.53, 2.33, 31.85]], "relaxed_positions_A": [[3.71, 0.48, 7.73], [5.65, 0.71, 6.95], [2.74, 3.1, 9.35], [6.45, 0.01, 8.83], [2.13, 0.64, 9.12], [4.92, 4.01, 8.83], [5.41, 0.83, 10.69], [5.5, 3.14, 10.86], [1.45, 6.19, 10.98], [1.16, 3.95, 11.12], [0.0, 0.0, 12.86], [2.32, 3.12, 12.86], [4.5, 3.67, 12.86], [2.41, 0.87, 12.86], [1.18, 3.96, 14.61], [3.25, 0.0, 14.8], [5.57, 3.12, 14.8], [5.37, 0.84, 15.0], [2.32, 3.12, 16.74], [0.0, 0.0, 16.74], [2.18, 0.56, 16.74], [4.73, 3.98, 16.74], [5.37, 0.84, 18.49], [5.57, 3.12, 18.68], [3.25, 0.0, 18.68], [1.18, 3.96, 18.88], [0.0, 0.0, 20.63], [2.32, 3.12, 20.63], [4.5, 3.67, 20.63], [2.41, 0.87, 20.63], [1.18, 3.96, 22.37], [3.25, 0.0, 22.57], [5.57, 3.12, 22.57], [5.37, 0.84, 22.76], [2.32, 3.12, 24.51], [0.0, 0.0, 24.51], [2.18, 0.56, 24.51], [4.73, 3.98, 24.51], [5.39, 0.82, 26.31], [5.51, 3.11, 26.49], [1.39, 6.26, 26.5], [1.15, 3.97, 26.48], [6.05, 0.32, 28.9], [2.29, 3.05, 28.19], [4.37, 3.83, 28.5], [2.45, 0.9, 28.6], [7.34, 4.17, 29.44], [5.7, 2.61, 29.88], [1.84, 6.71, 7.73], [3.78, 6.94, 6.95], [7.37, 9.33, 9.35], [4.58, 6.24, 8.83], [6.76, 6.87, 9.12], [3.04, 10.24, 8.83], [3.54, 7.06, 10.69], [3.63, 9.37, 10.86], [6.09, 12.43, 10.98], [5.79, 10.18, 11.12], [4.63, 6.23, 12.86], [6.95, 9.35, 12.86], [2.62, 9.9, 12.86], [7.04, 7.1, 12.86], [5.82, 10.19, 14.61], [1.38, 6.23, 14.8], [3.7, 9.35, 14.8], [3.5, 7.08, 15.0], [6.95, 9.35, 16.74], [4.63, 6.23, 16.74], [6.81, 6.79, 16.74], [2.86, 10.22, 16.74], [3.5, 7.08, 18.49], [3.7, 9.35, 18.68], [7.89, 6.23, 18.68], [5.82, 10.19, 18.88], [4.63, 6.23, 20.63], [6.95, 9.35, 20.63], [2.62, 9.9, 20.63], [7.04, 7.1, 20.63], [5.82, 10.19, 22.37], [7.89, 6.23, 22.57], [3.7, 9.35, 22.57], [3.5, 7.08, 22.76], [6.95, 9.35, 24.51], [4.63, 6.23, 24.51], [6.81, 6.79, 24.51], [2.86, 10.22, 24.51], [3.55, 7.04, 26.32], [3.64, 9.32, 26.46], [3.21, 0.08, 26.53], [5.73, 10.24, 26.46], [4.16, 6.68, 28.92], [6.9, 9.42, 28.14], [2.55, 10.1, 28.33], [7.15, 7.25, 28.65], [5.83, 10.58, 29.67], [2.44, 8.39, 29.84], [5.66, 5.45, 43.24], [7.35, 3.89, 43.45], [4.1, 3.89, 41.03], [5.66, 5.45, 41.07], [5.66, 5.45, 38.75], [3.97, 7.0, 38.75], [4.1, 3.89, 36.44], [5.66, 5.45, 36.44], [5.66, 5.45, 34.17], [4.09, 3.89, 34.04], [4.07, 3.91, 31.82], [5.66, 5.45, 31.91], [2.41, 5.45, 43.24], [4.1, 3.89, 43.45], [7.35, 3.89, 41.03], [2.41, 5.45, 41.07], [2.41, 5.45, 38.75], [7.23, 7.0, 38.75], [7.35, 3.89, 36.44], [2.41, 5.45, 36.44], [2.41, 5.45, 34.19], [7.35, 3.88, 34.13], [0.87, 3.89, 31.88], [2.43, 5.45, 31.95], [2.29, 8.56, 43.24], [3.98, 7.01, 43.45], [7.23, 7.0, 41.03], [2.29, 8.56, 41.07], [2.29, 8.56, 38.75], [7.1, 10.12, 38.75], [7.23, 7.0, 36.44], [2.29, 8.56, 36.44], [2.3, 8.56, 34.15], [7.23, 7.0, 34.03], [7.21, 6.98, 31.77], [2.29, 8.56, 31.83], [5.54, 8.56, 43.24], [7.23, 7.01, 43.45], [3.97, 7.0, 41.03], [5.54, 8.56, 41.07], [5.54, 8.56, 38.75], [3.85, 10.12, 38.75], [3.97, 7.0, 36.44], [5.54, 8.56, 36.44], [5.55, 8.56, 34.17], [3.98, 7.0, 34.1], [4.0, 6.99, 31.84], [5.56, 8.51, 31.95], [8.67, 11.68, 43.24], [3.85, 10.12, 43.45], [7.1, 10.12, 41.03], [8.67, 11.68, 41.07], [8.67, 11.68, 38.75], [4.22, 0.77, 38.75], [7.1, 10.12, 36.44], [8.67, 11.68, 36.44], [8.68, 11.68, 34.14], [7.11, 10.12, 34.06], [7.12, 10.11, 31.81], [8.69, 11.64, 31.89], [5.42, 11.68, 43.24], [7.11, 10.12, 43.45], [3.85, 10.12, 41.03], [5.42, 11.68, 41.07], [5.42, 11.68, 38.75], [0.97, 0.77, 38.75], [3.85, 10.12, 36.44], [5.42, 11.68, 36.44], [5.41, 11.69, 34.16], [3.85, 10.12, 34.0], [3.92, 10.11, 31.71], [5.37, 11.76, 32.0], [5.78, 2.33, 43.24], [0.97, 0.78, 43.45], [4.22, 0.77, 41.03], [5.78, 2.33, 41.07], [5.78, 2.33, 38.75], [4.1, 3.89, 38.75], [4.22, 0.77, 36.44], [5.78, 2.33, 36.44], [5.77, 2.32, 34.16], [4.22, 0.77, 33.99], [4.18, 0.77, 31.63], [5.74, 2.34, 31.9], [2.53, 2.33, 43.24], [4.22, 0.78, 43.45], [0.96, 0.77, 41.03], [2.53, 2.33, 41.07], [2.53, 2.33, 38.75], [7.35, 3.89, 38.75], [0.97, 0.77, 36.44], [2.53, 2.33, 36.44], [2.53, 2.32, 34.16], [0.95, 0.78, 34.01], [0.95, 0.77, 31.72], [2.53, 2.33, 31.87]], "largest_force_eV_per_A": 0.034}, "notes_on_the_results": {"warnings": ["Cu₂HgGeS₄'s bare levels, and so the dipole, are those of its partly filled plane, and may be far from a real surface's. So may the line-up, where the crystals hardly bond.", "The Fermi level has reached r²SCAN's own valence band, whose carriers hold it back, so the barriers are less sure. The edges are read just behind the relaxed atoms.", "The joined cell has rearranged, moving an atom of Cu in Cu₂HgGeS₄ by 1.7 Å, and another search could end elsewhere.", "The crystals have begun to react or mix, and the values include that. These atoms have lost at least half of their shortest bonds to their own crystal, and are bonded to the other: 1 S of Cu₂HgGeS₄ (from Cu to Zr)."]}, "run_times": ["structure search with the learned potential PET-MAD and D3 (192 atoms): 257 s on 16 vCPUs (AMD EPYC).", "r²SCAN+rVV10 potentials and edges of a bulk crystal in our DFT code (8 atoms): 6 s on 16 vCPUs (AMD EPYC).", "HSE06 band edges of a bulk crystal in our DFT code (8 atoms): 14 s on 16 vCPUs (AMD EPYC).", "r²SCAN+rVV10 relaxation of a slab in our DFT code, 3 runs (96 to 192 atoms): 138 to 1,514 s each on 16 vCPUs (AMD EPYC, Intel Xeon).", "r²SCAN+rVV10 single point of a slab in our DFT code (192 atoms): 478 s on 60 vCPUs (AMD EPYC).", "r²SCAN+rVV10 single point of a slab in our DFT code, 2 runs (96 atoms): 144 to 250 s each on 16 vCPUs (AMD EPYC, Intel Xeon)."]}